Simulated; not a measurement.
{"material": "P6/mmm YB₂(11-20) on Fd-3m ZnFe₂O₄(100)", "family": "metals on semiconductors and insulators", "design": {"substrate": "ZnFe2O4", "film": "YB2", "fit": 1}, "method": "One abrupt interface between two stoichiometric slabs in vacuum, at 0 K, with the film strained to the substrate. Indices are on the axes of each space group's standard setting. Each crystal was relaxed beforehand in r²SCAN+rVV10 in VASP. The learned potential PET-MAD ranked its faces and endings, and with D3 chose the arrangement, and but for magnetic metals and some other magnets set the film's thinning and inner displacements and each slab's far face, which DFT holds as they are. r²SCAN+rVV10 in our DFT code (PAW, 480 eV, dipole correction) relaxed up to 6 Å on each side of the interface, and the same atoms of each slab alone, for up to three pairs of endings. The values are those of the pair with the highest work of separation less the cost of its two cuts, which is the potential's less what the bare slabs gain in DFT. Band edges are those of the unstrained bulk crystals in HSE06, plus any spin–orbit shift from r²SCAN in VASP, lined up by the atoms' potentials in each slab's middle, and followed to the interface along any field there.", "check_against_measurements": {"summary": "The barriers were compared with published measurements on 249 pairs, whatever face was measured and with a pair's two barriers related by its measured gap, and were 0.45 eV off for electrons and 0.53 for holes (root mean square), with the largest misses on wide gaps. Their differences between two substrates under one metal beat predicting none, though for electrons only narrowly without the gaps of over 5 eV, but those between two metals on one substrate didn't: they were 0.44 eV off against 0.38, though 70% of those measured at 0.2 eV or more had the right sign. The works were compared with those of 62 pairs, mostly from liquid drops on ceramics or glass and then raised by 28% (the median by which the solid metals' calculated surface energies exceed their liquids' measured surface tensions), and were 0.76 J/m² too high on average, most of all on nitrides, SiC and diamond, and their differences were worse than predicting none (1.04 against 0.54 J/m²). The dipole is unchecked. Where two metals' barriers were calculated to differ by 0.65 eV or more, the measured difference was typically a third of that, so a ranking of metals is the calculation's, and may not hold in real contacts. The 25 electron barriers that were calculated at 0.6 eV or less, with 1.5 eV or more for holes, were 0.5 eV too low on average. About a fifth of the library was added after this comparison: most of its magnets, ordered alloys and semimetals, every crystal of over 24 atoms, and those with Pr, Nd or a noble gas. Eleven electron barriers with those metals, seven of them Cr's, were then 0.77 eV off, or 0.43 without Cr on BN, which was 2.2 eV too low. Three more were stopped unfinished.", "properties": {"electron barrier": {"bar": "missed, with an error in a change of substrate of 0.63 eV, against a bar of 0.40 and 1.31 for predicting no change", "least_change_taken_as_resolved": "0.65 eV"}, "hole barrier": {"bar": "missed, with an error in a change of substrate of 0.80 eV, against a bar of 0.40 and 1.71 for predicting no change", "least_change_taken_as_resolved": "0.8 eV"}}, "failed": {"a barrier's change between two metals on one substrate": "an error of 0.44 eV, against a bar of 0.40 and 0.38 for predicting no change", "work of separation": "an error in a change of 1.04 J/m², against a bar of 0.45 and 0.54 for predicting no change"}}, "known_limit": "Against measurements of liquid metals on crystals with a gap, this method's works of separation did worse than predicting no change. They are those of ideal, clean faces, and can be many times the measured ones, above all on diamond, SiC and nitrides. Our DFT code often warns that a k-mesh, which is shifted off Γ, lacks the crystal's symmetry. For 107 bulk crystals with that warning, the HSE06 gaps were within 0.1 eV of VASP's. Its effect on the slabs is untested.", "warnings": ["HSE06 can miss a magnet's gap by over 1 eV. It makes those of iron(III)'s and chromium(III)'s oxides too wide, and those of manganese(II)'s compounds too narrow.", "Nothing tests how far the two crystals would react in time, or whether this interface could be grown. Other faces, endings or oxygen contents can give very different values."], "caution": "Some of these results are doubtful; see the notes after them.", "substrate": {"formula": "ZnFe2O4", "space_group": "Fd-3m", "lattice_lengths_A": [8.375, 8.375, 8.446], "face": "(100)", "cells_in_the_ending": 1, "outer_planes_before_relaxing": "FeO₂, Zn at 1.1 Å, Fe₂O₄ at 2.2 Å (the cut goes through a plane of Fe₂O₄, and leaves it partly filled, with FeO₂)", "on_the_relaxed_bare_face": "each element's outermost atom lies at a depth of 0.0 Å for O, 0.4 Å for Fe and 1.5 Å for Zn", "space_group_note": "The group is that without the spins. The cell was relaxed in a magnetic order of lower symmetry.", "hse06_gap_eV": 2.89, "r2scan_rvv10_gap_without_spin_orbit_coupling_eV": 0.92, "spin_orbit_coupling_included": false, "bare_ionisation_energy_eV": 7.85, "bare_electron_affinity_eV": 4.96}, "film": {"formula": "YB2", "space_group": "P6/mmm", "lattice_lengths_A": [3.296, 3.296, 3.86], "face": "(11-20)", "cells_in_the_ending": 1, "outer_planes_before_relaxing": "YB₂, YB₂ at 1.6 Å", "on_the_relaxed_bare_face": "each element's outermost atom lies at a depth of 0.0 Å for Y and 0.4 Å for B", "note": "The lattice lengths are the unstrained crystal's, and the bare levels the strained film's.", "bare_work_function_eV": 3.02}, "fit": "3 cells of YB₂(11-20) on 2 of ZnFe₂O₄(100), with [1-100] along [011], in 70.7 Å² and 217 atoms; the film is strained by +4.3% and +2.6% in the plane and −0.9% along its normal", "values": {"electron_barrier_eV": 0.89, "hole_barrier_eV": 1.99, "work_of_separation_J_per_m2": 4.07, "shortest_distance_across_A": 1.41, "interface_dipole_eV": -2.84}, "standard_errors": {"work_of_separation_J_per_m2": 0.09, "electron_barrier_eV": 0.2, "hole_barrier_eV": 0.2, "interface_dipole_eV": 0.24}, "definitions": {"electron_barrier_eV": "The substrate's conduction edge less the Fermi level.", "hole_barrier_eV": "The Fermi level less the substrate's valence edge.", "work_of_separation_J_per_m2": "The energy to part the interface into two relaxed slabs, with the film still strained.", "shortest_distance_across_A": "The shortest distance between an atom of the substrate and one of the film.", "interface_dipole_eV": "How far joining raises the film's levels against the substrate's, from where a common vacuum level puts them.", "standard_errors": "Rough allowances for tied endings, a field in a slab, charge in r²SCAN's bands or a semimetal's gap on the k-mesh. They aren't statistical, and leave out the method's own error."}, "search": ["the learned potential PET-MAD, with D3's dispersion, relaxed 32 placings of 2 pairs of endings, and has a work of separation of 3.75 J/m² for this one", "ZnFe₂O₄ ends, before relaxing and in one cell of its face, in FeO₂, Zn at 1.1 Å, Fe₂O₄ at 2.2 Å (the cut goes through a plane of Fe₂O₄, and leaves it partly filled, with FeO₂)", "YB₂ ends, before relaxing and in one cell of its face, in YB₂, YB₂ at 1.6 Å", "the potential has no spin, and was given Ga in place of Fe"], "other_endings": ["in the same DFT with ZnFe₂O₄ ending in another arrangement of the same planes, which ranks 0.10 J/m² behind: electron barrier 0.86 eV, hole barrier 2.03 eV, dipole −3.11 eV and work of separation 3.90 J/m², with a bare ionisation energy of 8.15 eV for ZnFe₂O₄ and B–O nearest across (its joined cell's furthest atom, of Y, moved 1.01 Å; less sure, for charge in r²SCAN's own bands, states deep in a bare slab's gap, a rearranged bare slab, the start of a reaction or of mixing and an unsettled relaxation)", "another pair of endings ties with the first, in this ranking or in the potential's alone, so its values could have come first"], "bonding": "shortest distance across 1.41 Å (B–O, the film's atom first); contacts within 1.17 times their covalent radii and 0.7 Å of both atoms' shortest: B–O 4.2 per nm² at 1.41–1.44 Å, B–Fe 5.7 per nm² at 1.97–2.45 Å, B–Zn 1.4 per nm² at 2.13 Å, Y–O 7.1 per nm² at 2.16–2.53 Å", "magnetism": ["bulk ZnFe₂O₄ is antiferromagnetic, with 4.1 µB on Fe, which came lowest from 2 collinear starts in VASP's r²SCAN before it was relaxed, by 27 meV for each magnetic atom; longer and non-collinear orders weren't tried, and the real crystal's may differ", "in our DFT code's spheres, which differ from VASP's, its magnetic atoms nearest the interface have 2.1 to 2.6 µB on Fe, against 3.4 µB on Fe at the bare face; inside the slab they have 3.9 µB on Fe", "ZnFe₂O₄'s cells are counted as magnetic ones, and its slab's moments needn't cancel", "ZnFe₂O₄'s edges leave out spin–orbit coupling", "with spins started as in the bulk, the joined cell has 4.3 µB, and its parts 0.0"], "moments_of_the_structures_atoms_bohr_magnetons": [0.25, 3.31, 0.41, 0.01, -0.04, 0.14, 3.79, -3.62, -0.12, 0.09, 0.0, -0.17, 0.07, 3.83, -3.84, -0.1, 0.12, -0.0, -0.11, 0.11, 3.86, -3.86, -0.11, 0.11, 0.0, -0.11, 0.11, 3.89, -3.89, -0.11, 0.11, -0.0, -0.11, 0.11, 3.89, -3.89, -0.11, 0.11, -0.0, -0.11, 0.11, 3.89, -3.89, -0.11, 0.11, 0.0, -0.11, 0.11, 3.89, -3.89, -0.11, 0.12, 0.0, -0.11, 0.11, 3.89, -3.89, -0.08, 0.11, 0.0, -0.06, 0.1, 3.89, -3.64, -0.08, 0.14, 0.0, -0.06, 0.08, 3.62, -3.61, -0.05, 0.04, 0.0, -0.05, -2.56, -0.01, 0.25, 3.31, 0.41, 0.01, -0.04, 0.14, 3.79, -3.62, -0.12, 0.09, 0.0, -0.17, 0.07, 3.83, -3.84, -0.1, 0.12, -0.0, -0.11, 0.11, 3.86, -3.86, -0.11, 0.11, 0.0, -0.11, 0.11, 3.89, -3.89, -0.11, 0.11, -0.0, -0.11, 0.11, 3.89, -3.89, -0.11, 0.11, 0.0, -0.11, 0.11, 3.89, -3.89, -0.11, 0.11, 0.0, -0.11, 0.11, 3.89, -3.89, -0.11, 0.12, 0.0, -0.1, 0.1, 3.88, -3.88, -0.11, 0.12, 0.0, -0.09, 0.1, 3.81, -3.79, -0.09, 0.14, 0.0, -0.08, 0.08, 3.65, -3.63, 0.01, 0.01, 0.0, -0.11, -2.12, -0.03, -0.03, 0.0, 0.0, -0.01, 0.01, 0.01, -0.03, 0.0, 0.0, -0.01, 0.0, 0.0, 0.0, -0.0, -0.01, 0.0, -0.0, -0.01, -0.03, 0.01, 0.04, -0.03, -0.01, -0.01, -0.01, -0.0, -0.0, -0.03, -0.01, -0.0, -0.02, 0.0, 0.0, -0.0, -0.0, 0.0, 0.01, -0.01, -0.02, 0.0, 0.01, 0.07, -0.07, -0.01, -0.01, -0.01, -0.0, -0.0, -0.04, -0.0, -0.0, -0.02, -0.0, 0.0, -0.02, -0.01, -0.0, 0.03, -0.01, 0.0, 0.01, 0.0, 0.01], "structure": {"cell_A": [[5.947, 0.0, 0.0], [0.101, 11.894, 0.0], [0.0, 0.0, 48.0]], "symbols": "O Fe O Zn O O Fe Fe O O Zn O O Fe Fe O O Zn O O Fe Fe O O Zn O O Fe Fe O O Zn O O Fe Fe O O Zn O O Fe Fe O O Zn O O Fe Fe O O Zn O O Fe Fe O O Zn O O Fe Fe O O Zn O O Fe Fe O O Zn O Fe O O Fe O Zn O O Fe Fe O O Zn O O Fe Fe O O Zn O O Fe Fe O O Zn O O Fe Fe O O Zn O O Fe Fe O O Zn O O Fe Fe O O Zn O O Fe Fe O O Zn O O Fe Fe O O Zn O O Fe Fe O O Zn O O Fe Fe O O Zn O Fe O Y B B Y B B Y B B Y B B Y B B Y B B Y B B Y B B Y B B Y B B Y B B Y B B Y B B Y B B Y B B Y B B Y B B Y B B Y B B Y B B Y B B", "substrate_atoms": 154, "positions_from_the_learned_potential_A": [[2.88, 6.36, 6.96], [1.44, 1.31, 7.43], [0.04, 2.35, 7.34], [3.92, 0.04, 8.42], [1.47, 4.22, 9.26], [1.56, 1.57, 9.35], [5.91, 2.98, 9.14], [2.87, 3.0, 9.55], [4.35, 1.67, 9.46], [4.39, 4.32, 9.33], [1.52, 5.82, 10.39], [3.14, 3.01, 11.43], [5.79, 2.98, 11.25], [4.52, 4.46, 11.4], [4.48, 1.5, 11.41], [5.84, 5.94, 11.48], [3.23, 11.88, 11.48], [1.43, 2.97, 12.42], [4.47, 1.36, 13.37], [4.5, 4.58, 13.37], [3.02, 5.95, 13.45], [0.05, 5.95, 13.45], [1.53, 4.58, 13.54], [1.49, 1.36, 13.54], [4.49, 2.97, 14.5], [0.12, 0.0, 15.46], [2.9, 5.94, 15.46], [1.5, 1.49, 15.55], [1.52, 4.46, 15.55], [2.88, 2.97, 15.63], [0.15, 2.98, 15.63], [4.51, 5.95, 16.59], [1.52, 4.34, 17.56], [1.5, 1.61, 17.56], [0.03, 2.97, 17.64], [3.0, 2.97, 17.64], [4.48, 1.61, 17.72], [4.49, 4.34, 17.72], [1.54, 5.95, 18.69], [3.12, 2.98, 19.65], [5.85, 2.97, 19.65], [4.5, 4.46, 19.73], [4.47, 1.49, 19.73], [5.87, 5.94, 19.82], [3.1, 0.0, 19.82], [1.51, 2.97, 20.78], [4.47, 1.36, 21.74], [4.5, 4.58, 21.74], [3.02, 5.95, 21.83], [0.05, 5.95, 21.83], [1.53, 4.58, 21.91], [1.49, 1.36, 21.91], [4.49, 2.97, 22.87], [0.12, 0.0, 23.84], [2.9, 5.94, 23.84], [1.5, 1.49, 23.92], [1.52, 4.46, 23.92], [2.88, 2.97, 24.01], [0.15, 2.98, 24.01], [4.51, 5.93, 24.92], [1.53, 4.28, 25.94], [1.51, 1.63, 25.96], [5.96, 2.96, 26.0], [2.99, 2.97, 25.98], [4.44, 1.63, 26.17], [4.46, 4.29, 26.11], [1.63, 5.93, 27.02], [3.16, 3.01, 28.29], [5.77, 2.97, 28.04], [4.48, 4.53, 28.04], [4.41, 1.48, 28.15], [5.86, 5.91, 28.06], [3.29, 11.84, 28.3], [1.16, 2.63, 29.36], [4.39, 1.42, 30.15], [0.34, 11.39, 30.04], [1.87, 4.72, 30.17], [2.83, 0.41, 6.96], [1.49, 7.26, 7.43], [0.09, 8.3, 7.34], [3.97, 5.99, 8.42], [1.52, 10.17, 9.26], [1.61, 7.52, 9.35], [5.96, 8.93, 9.14], [2.92, 8.95, 9.55], [4.4, 7.62, 9.46], [4.45, 10.27, 9.33], [1.57, 11.77, 10.39], [3.19, 8.96, 11.43], [5.84, 8.93, 11.25], [4.57, 10.41, 11.4], [4.53, 7.45, 11.41], [5.89, 11.89, 11.48], [3.18, 5.94, 11.48], [1.48, 8.92, 12.42], [4.52, 7.31, 13.37], [4.55, 10.53, 13.37], [3.07, 11.89, 13.45], [0.1, 11.89, 13.45], [1.58, 10.53, 13.54], [1.55, 7.31, 13.54], [4.54, 8.92, 14.5], [0.17, 5.95, 15.46], [2.95, 11.89, 15.46], [1.55, 7.43, 15.55], [1.58, 10.41, 15.55], [2.93, 8.92, 15.63], [0.2, 8.92, 15.63], [4.56, 11.89, 16.59], [1.57, 10.28, 17.56], [1.55, 7.56, 17.56], [0.08, 8.92, 17.64], [3.05, 8.92, 17.64], [4.53, 7.56, 17.72], [4.54, 10.28, 17.72], [1.59, 11.89, 18.69], [3.17, 8.92, 19.65], [5.9, 8.92, 19.65], [4.55, 10.41, 19.73], [4.52, 7.43, 19.73], [5.93, 11.89, 19.82], [3.15, 5.95, 19.82], [1.56, 8.92, 20.78], [4.52, 7.31, 21.74], [4.55, 10.53, 21.74], [3.07, 11.89, 21.83], [0.1, 11.89, 21.83], [1.58, 10.53, 21.91], [1.55, 7.31, 21.91], [4.54, 8.92, 22.87], [0.17, 5.95, 23.84], [2.95, 11.89, 23.84], [1.55, 7.43, 23.92], [1.58, 10.41, 23.92], [2.93, 8.92, 24.01], [0.2, 8.92, 24.01], [4.46, 0.07, 24.9], [1.58, 10.29, 25.88], [1.57, 7.58, 25.9], [0.08, 8.94, 25.9], [3.05, 8.93, 25.91], [4.54, 7.59, 26.0], [4.53, 10.31, 25.97], [1.69, 11.86, 27.04], [3.2, 8.98, 27.85], [5.88, 9.02, 27.81], [4.55, 10.45, 27.86], [4.51, 7.49, 27.91], [5.95, 11.87, 28.21], [3.25, 6.01, 28.2], [1.56, 8.5, 28.83], [4.74, 7.79, 29.8], [0.31, 6.6, 29.82], [1.77, 10.03, 30.08], [3.23, 3.4, 41.04], [1.11, 5.38, 40.66], [5.39, 5.39, 40.66], [0.26, 3.4, 39.27], [4.21, 5.38, 39.34], [2.28, 5.38, 39.34], [3.23, 3.4, 37.68], [1.29, 5.38, 37.63], [5.2, 5.38, 37.63], [0.26, 3.4, 36.02], [4.26, 5.38, 36.02], [2.23, 5.38, 36.03], [3.22, 3.41, 34.38], [1.29, 5.39, 34.4], [5.18, 5.38, 34.4], [0.26, 3.3, 32.84], [4.27, 5.32, 32.75], [2.17, 5.33, 32.82], [3.35, 3.25, 30.94], [1.14, 5.11, 31.37], [5.3, 5.15, 31.31], [3.27, 7.37, 41.04], [1.14, 9.34, 40.66], [5.42, 9.35, 40.66], [0.29, 7.36, 39.27], [4.24, 9.35, 39.34], [2.32, 9.35, 39.34], [3.26, 7.37, 37.68], [1.32, 9.35, 37.63], [5.24, 9.35, 37.63], [0.29, 7.37, 36.02], [4.3, 9.35, 36.02], [2.26, 9.35, 36.03], [3.27, 7.37, 34.29], [1.34, 9.33, 34.39], [5.24, 9.35, 34.38], [0.25, 7.39, 32.65], [4.29, 9.44, 32.72], [2.31, 9.39, 32.76], [3.17, 6.63, 30.61], [1.26, 9.52, 31.39], [5.43, 9.66, 31.42], [3.3, 11.33, 41.04], [1.07, 1.42, 40.66], [5.35, 1.42, 40.66], [0.32, 11.33, 39.27], [4.18, 1.42, 39.34], [2.25, 1.42, 39.34], [3.3, 11.33, 37.68], [1.26, 1.42, 37.63], [5.17, 1.42, 37.63], [0.32, 11.33, 36.02], [4.23, 1.42, 36.02], [2.2, 1.42, 36.03], [3.31, 11.31, 34.38], [1.32, 1.42, 34.42], [5.12, 1.43, 34.44], [0.36, 11.45, 32.92], [4.22, 1.41, 32.82], [2.24, 1.41, 32.73], [3.33, 11.43, 30.86], [1.09, 1.36, 31.17], [5.2, 1.42, 31.37]], "relaxed_positions_A": [[2.88, 6.36, 6.96], [1.44, 1.31, 7.43], [0.04, 2.35, 7.34], [3.92, 0.04, 8.42], [1.47, 4.22, 9.26], [1.56, 1.57, 9.35], [5.91, 2.98, 9.14], [2.87, 3.0, 9.55], [4.35, 1.67, 9.46], [4.39, 4.32, 9.33], [1.52, 5.82, 10.39], [3.14, 3.01, 11.43], [5.79, 2.98, 11.25], [4.52, 4.46, 11.4], [4.48, 1.5, 11.41], [5.84, 5.94, 11.48], [3.23, 11.88, 11.48], [1.43, 2.97, 12.42], [4.47, 1.36, 13.37], [4.5, 4.58, 13.37], [3.02, 5.95, 13.45], [0.05, 5.95, 13.45], [1.53, 4.58, 13.54], [1.49, 1.36, 13.54], [4.49, 2.97, 14.5], [0.12, 0.0, 15.46], [2.9, 5.94, 15.46], [1.5, 1.49, 15.55], [1.52, 4.46, 15.55], [2.88, 2.97, 15.63], [0.15, 2.98, 15.63], [4.51, 5.95, 16.59], [1.52, 4.34, 17.56], [1.5, 1.61, 17.56], [0.03, 2.97, 17.64], [3.0, 2.97, 17.64], [4.48, 1.61, 17.72], [4.49, 4.34, 17.72], [1.54, 5.95, 18.69], [3.12, 2.98, 19.65], [5.85, 2.97, 19.65], [4.5, 4.46, 19.73], [4.47, 1.49, 19.73], [5.87, 5.94, 19.82], [3.1, 0.0, 19.82], [1.51, 2.97, 20.78], [4.47, 1.36, 21.74], [4.5, 4.58, 21.74], [3.02, 5.95, 21.83], [0.05, 5.95, 21.83], [1.53, 4.58, 21.91], [1.49, 1.36, 21.91], [4.49, 2.97, 22.87], [0.12, 0.0, 23.84], [2.9, 5.94, 23.84], [1.5, 1.49, 23.92], [1.52, 4.46, 23.92], [2.88, 2.97, 24.01], [0.15, 2.98, 24.01], [4.51, 5.91, 24.94], [1.46, 4.35, 25.96], [1.49, 1.61, 26.01], [5.94, 2.98, 26.06], [2.96, 2.96, 26.11], [4.45, 1.6, 26.14], [4.41, 4.34, 26.15], [1.65, 5.92, 27.07], [3.0, 3.2, 28.52], [5.7, 2.98, 28.09], [4.43, 4.62, 28.09], [4.18, 1.6, 28.11], [5.91, 5.93, 28.08], [3.12, 11.89, 28.42], [0.95, 2.28, 29.35], [4.26, 1.54, 30.24], [0.04, 11.45, 30.21], [1.63, 5.03, 30.31], [2.83, 0.41, 6.96], [1.49, 7.26, 7.43], [0.09, 8.3, 7.34], [3.97, 5.99, 8.42], [1.52, 10.17, 9.26], [1.61, 7.52, 9.35], [5.96, 8.93, 9.14], [2.92, 8.95, 9.55], [4.4, 7.62, 9.46], [4.45, 10.27, 9.33], [1.57, 11.77, 10.39], [3.19, 8.96, 11.43], [5.84, 8.93, 11.25], [4.57, 10.41, 11.4], [4.53, 7.45, 11.41], [5.89, 11.89, 11.48], [3.18, 5.94, 11.48], [1.48, 8.92, 12.42], [4.52, 7.31, 13.37], [4.55, 10.53, 13.37], [3.07, 11.89, 13.45], [0.1, 11.89, 13.45], [1.58, 10.53, 13.54], [1.55, 7.31, 13.54], [4.54, 8.92, 14.5], [0.17, 5.95, 15.46], [2.95, 11.89, 15.46], [1.55, 7.43, 15.55], [1.58, 10.41, 15.55], [2.93, 8.92, 15.63], [0.2, 8.92, 15.63], [4.56, 11.89, 16.59], [1.57, 10.28, 17.56], [1.55, 7.56, 17.56], [0.08, 8.92, 17.64], [3.05, 8.92, 17.64], [4.53, 7.56, 17.72], [4.54, 10.28, 17.72], [1.59, 11.89, 18.69], [3.17, 8.92, 19.65], [5.9, 8.92, 19.65], [4.55, 10.41, 19.73], [4.52, 7.43, 19.73], [5.93, 11.89, 19.82], [3.15, 5.95, 19.82], [1.56, 8.92, 20.78], [4.52, 7.31, 21.74], [4.55, 10.53, 21.74], [3.07, 11.89, 21.83], [0.1, 11.89, 21.83], [1.58, 10.53, 21.91], [1.55, 7.31, 21.91], [4.54, 8.92, 22.87], [0.17, 5.95, 23.84], [2.95, 11.89, 23.84], [1.55, 7.43, 23.92], [1.58, 10.41, 23.92], [2.93, 8.92, 24.01], [0.2, 8.92, 24.01], [4.46, 0.07, 24.92], [1.56, 10.3, 25.96], [1.57, 7.58, 25.98], [0.03, 8.93, 25.93], [3.09, 8.91, 25.98], [4.53, 7.55, 26.01], [4.52, 10.35, 26.05], [1.57, 11.89, 27.09], [3.28, 9.01, 28.04], [5.77, 9.01, 27.91], [4.53, 10.61, 28.0], [4.57, 7.47, 28.03], [5.95, 11.89, 28.35], [3.16, 6.15, 28.41], [1.52, 9.03, 28.53], [4.98, 7.64, 30.2], [-0.0, 6.13, 29.96], [1.69, 9.93, 30.22], [3.01, 3.59, 41.11], [0.88, 5.56, 40.73], [5.16, 5.57, 40.73], [0.03, 3.58, 39.33], [3.99, 5.56, 39.41], [2.06, 5.57, 39.41], [3.01, 3.58, 37.75], [1.07, 5.57, 37.7], [4.98, 5.57, 37.7], [0.03, 3.58, 36.09], [4.04, 5.57, 36.09], [2.01, 5.57, 36.09], [3.01, 3.58, 34.42], [1.07, 5.56, 34.5], [5.0, 5.56, 34.47], [0.05, 3.42, 32.92], [4.02, 5.51, 32.85], [2.0, 5.54, 32.94], [3.11, 3.38, 30.83], [1.01, 5.35, 31.57], [5.09, 5.3, 31.52], [3.05, 7.55, 41.11], [0.92, 9.53, 40.73], [5.2, 9.54, 40.73], [0.07, 7.55, 39.33], [4.02, 9.53, 39.41], [2.09, 9.53, 39.41], [3.04, 7.55, 37.75], [1.1, 9.53, 37.7], [5.01, 9.53, 37.7], [0.07, 7.55, 36.09], [4.07, 9.53, 36.09], [2.04, 9.53, 36.09], [3.02, 7.58, 34.35], [1.1, 9.53, 34.47], [5.03, 9.52, 34.46], [-0.04, 7.64, 32.55], [4.06, 9.61, 32.81], [2.03, 9.6, 32.88], [2.99, 6.9, 30.63], [1.04, 9.8, 31.46], [5.13, 9.98, 31.44], [3.08, 11.52, 41.11], [0.85, 1.6, 40.73], [5.13, 1.61, 40.73], [0.1, 11.51, 39.33], [3.95, 1.6, 39.41], [2.03, 1.6, 39.41], [3.07, 11.51, 37.75], [1.03, 1.6, 37.7], [4.95, 1.6, 37.7], [0.1, 11.51, 36.09], [4.01, 1.6, 36.09], [1.97, 1.6, 36.09], [3.08, 11.49, 34.43], [1.12, 1.62, 34.5], [4.87, 1.61, 34.52], [0.14, 11.62, 33.04], [3.99, 1.59, 32.9], [2.04, 1.6, 32.82], [3.05, 11.62, 30.82], [0.93, 1.5, 31.33], [5.07, 1.48, 31.42]], "largest_force_eV_per_A": 0.37}, "notes_on_the_results": {"warnings": ["ZnFe₂O₄'s bare levels, and so the dipole, are those of its partly filled plane, and may be far from a real surface's. So may the line-up, where the crystals hardly bond.", "The Fermi level has reached r²SCAN's own conduction band, whose carriers hold it back, so the barriers are less sure. The edges are read just behind the relaxed atoms.", "The crystals have begun to react or mix, and the values include that. These atoms have lost at least half of their shortest bonds to their own crystal, and are bonded to the other: 1 O of ZnFe₂O₄ (from Zn to B) and 1 Y of YB₂ (from B to O).", "Relaxation hadn't settled in the joined cell (0.37 eV/Å)."]}, "run_times": ["structure search with the learned potential PET-MAD and D3 (217 atoms): 898 s on 16 vCPUs (AMD EPYC).", "r²SCAN+rVV10 potentials and edges of a bulk crystal in our DFT code (14 atoms): 14 s on 16 vCPUs (AMD EPYC).", "HSE06 band edges of a bulk crystal in our DFT code (14 atoms): 39 s on 16 vCPUs (Intel Xeon).", "r²SCAN+rVV10 relaxation of a slab in our DFT code, 5 runs (217 atoms): 3,667 to 3,928 s each on 60 vCPUs (AMD EPYC, Intel Xeon).", "r²SCAN+rVV10 single point of a slab in our DFT code, 4 runs (154 to 217 atoms): 162 to 1,710 s each on 60 vCPUs (AMD EPYC, Intel Xeon).", "r²SCAN+rVV10 relaxation of a slab in our DFT code, 4 runs (63 to 154 atoms): 24 to 4,505 s each on 16 vCPUs (AMD EPYC, Intel Xeon).", "r²SCAN+rVV10 single point of a slab in our DFT code (63 atoms): 20 s on 16 vCPUs (AMD EPYC).", "r²SCAN+rVV10 relaxation of a slab in our DFT code (217 atoms): 3,741 s on 60 vCPUs (AMD EPYC)."]}